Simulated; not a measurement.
{"material": "I-42d ZnGeP₂(100) on P2/c YTaO₄(001)", "family": "junctions of semiconductors and insulators", "design": {"substrate": "YTaO4", "film": "ZnGeP2", "fit": 1}, "method": "One abrupt interface between two stoichiometric slabs in vacuum, at 0 K, with the film strained to the substrate. Indices are on the axes of each space group's standard setting. Each crystal was relaxed beforehand in r²SCAN+rVV10 in VASP. The learned potential PET-MAD ranked its faces and endings, and with D3 chose the arrangement, and but for magnetic metals and some other magnets set the film's thinning and inner displacements and each slab's far face, which DFT holds as they are. r²SCAN+rVV10 in our DFT code (PAW, 480 eV, dipole correction) relaxed up to 6 Å on each side of the interface, and the same atoms of each slab alone, for up to three pairs of endings. The values are those of the pair with the highest work of separation less the cost of its two cuts, which is the potential's less what the bare slabs gain in DFT. Band edges are those of the unstrained bulk crystals in HSE06, plus any spin–orbit shift from r²SCAN in VASP, lined up by the atoms' potentials in each slab's middle, and followed to the interface along any field there.", "check_against_measurements": {"summary": "The valence offsets were compared with published measurements on 103 pairs, whatever face was measured, and the conduction offsets on 40, many of them derived from measured gaps. They were 0.91 and 0.93 eV off (root mean square). Half of the valence offsets were within 0.38 eV, but 19 missed by over 1 eV, and the worst by 3.9 eV. Sorted afterwards, those with a face that is said to be made neutral by a partly filled plane, or with a warning of a field, did no better than predicting no change, and those with a gap of over 6 eV were about 1.2 eV off. The work and the dipole are unchecked. About a fifth of the library was added after this comparison: most of its magnets, ordered alloys and semimetals, every crystal of over 24 atoms, and those with Pr, Nd or a noble gas.", "properties": {"valence offset": {"bar": "missed, with a mean error in a change of 0.92 eV, against a bar of 0.35 and 1.76 for predicting no change", "least_change_taken_as_resolved": "0.95 eV"}, "conduction offset": {"bar": "missed, with a mean error in a change of 0.70 eV, against a bar of 0.35 and 1.42 for predicting no change", "least_change_taken_as_resolved": "0.95 eV"}}}, "warnings": ["Nothing tests how far the two crystals would react in time, or whether this interface could be grown. Other faces, endings or oxygen contents can give very different values."], "caution": "Some of these results are doubtful; see the notes after them.", "substrate": {"formula": "YTaO4", "space_group": "P2/c", "lattice_lengths_A": [5.108, 5.432, 5.293], "face": "(001)", "cells_in_the_ending": 1, "outer_planes_before_relaxing": "O, O at 0.5 Å, YTa at 1.3 Å, O at 2.1 Å (the cut goes through a plane of O₂, and leaves it partly filled, with O)", "on_the_relaxed_bare_face": "each element's outermost atom lies at a depth of 0.0 Å for O, 1.1 Å for Ta and 1.1 Å for Y", "hse06_gap_eV": 5.63, "r2scan_rvv10_gap_without_spin_orbit_coupling_eV": 4.56, "spin_orbit_coupling_included": true, "bare_ionisation_energy_eV": 8.64, "bare_electron_affinity_eV": 3.0}, "film": {"formula": "ZnGeP2", "space_group": "I-42d", "lattice_lengths_A": [5.432, 5.432, 10.681], "face": "(100)", "cells_in_the_ending": 1, "outer_planes_before_relaxing": "ZnGe, P₄ at 1.4 Å, Zn₂Ge₂ at 2.7 Å (the cut goes through a plane of Zn₂Ge₂, and leaves it partly filled, with ZnGe)", "on_the_relaxed_bare_face": "each element's outermost atom lies at a depth of 0.0 Å for Ge, 1.2 Å for Zn and 1.5 Å for P", "note": "The lattice lengths are the unstrained crystal's, and the bare levels the strained film's.", "hse06_gap_eV": 1.87, "r2scan_rvv10_gap_without_spin_orbit_coupling_eV": 1.39, "spin_orbit_coupling_included": true, "bare_ionisation_energy_eV": 4.86, "bare_electron_affinity_eV": 2.99}, "fit": "1 cell of ZnGeP₂(100) on 2 of YTaO₄(001), with [010] along [010], in 55.5 Å² and 156 atoms; the film is strained by +0.0% and −4.3% in the plane and +2.2% along its normal", "values": {"valence_offset_eV": 3.93, "conduction_offset_eV": 0.16, "work_of_separation_J_per_m2": 0.92, "shortest_distance_across_A": 1.91, "interface_dipole_eV": 0.15, "alignment": "staggered (type II), with the lower conduction edge in YTaO₄ and the higher valence edge in ZnGeP₂"}, "standard_errors": {}, "definitions": {"valence_offset_eV": "The film's valence edge less the substrate's.", "conduction_offset_eV": "The film's conduction edge less the substrate's.", "work_of_separation_J_per_m2": "The energy to part the interface into two relaxed slabs, with the film still strained.", "shortest_distance_across_A": "The shortest distance between an atom of the substrate and one of the film.", "interface_dipole_eV": "How far joining raises the film's levels against the substrate's, from where a common vacuum level puts them."}, "search": ["the learned potential PET-MAD, with D3's dispersion, relaxed 64 placings of 2 pairs of endings, and has a work of separation of 1.01 J/m² for this one", "YTaO₄ ends, before relaxing and in one cell of its face, in O, O at 0.5 Å, YTa at 1.3 Å, O at 2.1 Å (the cut goes through a plane of O₂, and leaves it partly filled, with O)", "ZnGeP₂ ends, before relaxing and in one cell of its face, in ZnGe, P₄ at 1.4 Å, Zn₂Ge₂ at 2.7 Å (the cut goes through a plane of Zn₂Ge₂, and leaves it partly filled, with ZnGe)"], "other_endings": ["in the same DFT with ZnGeP₂ ending in P₂, Zn₂Ge₂ at 1.4 Å, P₄ at 2.7 Å (the cut goes through a plane of P₄, and leaves it partly filled, with P₂), which ranks 0.17 J/m² behind: valence offset +3.15 eV, conduction offset −0.61 eV, dipole +0.10 eV and work of separation 0.66 J/m², with a bare ionisation energy of 5.58 eV for ZnGeP₂ and Zn–O nearest across (its joined cell's furthest atom, of P, moved 0.95 Å)"], "bonding": "shortest distance across 1.91 Å (Ge–O, the film's atom first); contacts within 1.17 times their covalent radii and 0.7 Å of both atoms' shortest: Ge–O 3.6 per nm² at 1.91–1.93 Å, Zn–O 3.6 per nm² at 2.09–2.18 Å, P–Ta 1.8 per nm² at 2.82 Å, P–Y 3.6 per nm² at 3.06–3.09 Å", "structure": {"cell_A": [[0.0, 5.432, 0.0], [-10.216, 0.0, 0.0], [0.0, 0.0, 57.6]], "symbols": "O O Y Ta O O O O Y Ta O O O O Y Ta O O O O Y Ta O O O O Y Ta O O O O Y Ta O O O O Y Ta O O O O Y Ta O O O O Y Ta O O O O Y Ta O O O O Y Ta O O O O Y Ta O O O O Y Ta O O O O Y Ta O O Zn Ge P P P P Zn Zn Ge Ge P P P P Zn Zn Ge Ge P P P P Zn Zn Ge Ge P P P P Zn Zn Ge Ge P P P P Zn Zn Ge Ge P P P P Zn Zn Ge Ge P P P P Zn Zn Ge Ge P P P P Zn Zn Ge Ge P P P P Zn Ge", "substrate_atoms": 84, "positions_from_the_learned_potential_A": [[-4.91, 2.72, 6.99], [-1.8, 0.32, 7.16], [-3.28, 4.14, 8.08], [-0.7, 1.51, 8.04], [-4.49, 0.37, 8.79], [-2.02, 2.47, 9.13], [-4.66, 2.99, 9.6], [-2.07, 5.03, 9.86], [-3.46, 1.29, 10.68], [-0.89, 3.82, 10.69], [-4.86, 5.04, 11.5], [-2.24, 3.03, 11.91], [-4.97, 2.42, 12.12], [-2.38, 0.44, 12.54], [-3.75, 4.16, 13.33], [-1.2, 1.66, 13.33], [-0.02, 0.44, 14.12], [-2.53, 2.38, 14.6], [-0.17, 3.05, 14.68], [-2.68, 4.99, 15.17], [-4.06, 1.27, 15.96], [-1.5, 3.77, 15.96], [-0.32, 4.99, 16.75], [-2.83, 3.05, 17.23], [-0.47, 2.38, 17.31], [-2.98, 0.44, 17.79], [-4.36, 4.16, 18.59], [-1.8, 1.66, 18.59], [-0.62, 0.44, 19.38], [-3.13, 2.43, 19.83], [-0.75, 3.01, 20.05], [-3.25, 5.05, 20.46], [-4.64, 1.32, 21.21], [-2.12, 3.81, 21.23], [-0.88, 4.95, 22.04], [-3.41, 3.0, 22.41], [-0.97, 2.36, 22.94], [-3.63, 0.55, 23.17], [-4.88, 4.27, 23.87], [-2.41, 1.67, 24.02], [-1.25, 0.23, 24.67], [-2.94, 3.38, 24.84], [-10.01, 2.72, 6.99], [-6.91, 0.32, 7.16], [-8.39, 4.14, 8.08], [-5.81, 1.51, 8.04], [-9.6, 0.37, 8.79], [-7.12, 2.47, 9.13], [-9.77, 2.99, 9.6], [-7.18, 5.03, 9.86], [-8.57, 1.29, 10.68], [-6.0, 3.82, 10.69], [-9.97, 5.04, 11.5], [-7.35, 3.03, 11.91], [-10.08, 2.42, 12.12], [-7.49, 0.44, 12.54], [-8.86, 4.16, 13.33], [-6.31, 1.66, 13.33], [-5.13, 0.44, 14.12], [-7.64, 2.38, 14.6], [-5.28, 3.05, 14.68], [-7.79, 4.99, 15.17], [-9.16, 1.27, 15.96], [-6.61, 3.77, 15.96], [-5.43, 4.99, 16.75], [-7.94, 3.05, 17.23], [-5.58, 2.38, 17.31], [-8.09, 0.44, 17.79], [-9.46, 4.16, 18.59], [-6.91, 1.66, 18.59], [-5.73, 0.44, 19.38], [-8.23, 2.43, 19.82], [-5.85, 3.04, 20.01], [-8.36, 5.06, 20.44], [-9.77, 1.28, 21.23], [-7.2, 3.83, 21.19], [-6.02, 5.05, 22.03], [-8.54, 2.99, 22.32], [-6.08, 2.49, 22.74], [-8.74, 0.49, 23.16], [-9.89, 4.15, 23.84], [-7.43, 1.66, 23.84], [-6.35, 0.36, 24.65], [-8.13, 3.06, 24.84], [-4.57, 4.59, 49.29], [-0.22, 5.12, 50.61], [-9.02, 5.38, 48.82], [-6.03, 2.96, 49.1], [-0.33, 3.73, 48.71], [-3.03, 0.74, 48.91], [-9.68, 1.81, 47.5], [-7.08, 4.46, 47.59], [-4.59, 1.96, 47.58], [-2.02, 4.7, 47.4], [-3.32, 3.27, 46.14], [-0.77, 0.59, 46.0], [-5.88, 0.55, 46.2], [-8.4, 3.21, 46.08], [-4.61, 4.64, 44.75], [-2.08, 1.95, 44.68], [-9.68, 4.6, 44.73], [-7.11, 1.87, 44.74], [-8.41, 0.54, 43.37], [-5.86, 3.23, 43.34], [-0.75, 3.28, 43.34], [-3.31, 0.54, 43.3], [-9.69, 1.9, 41.95], [-7.14, 4.61, 41.95], [-4.59, 1.9, 41.95], [-2.03, 4.61, 41.95], [-3.31, 3.25, 40.59], [-0.75, 0.52, 40.56], [-5.86, 0.56, 40.56], [-8.41, 3.25, 40.53], [-4.58, 4.61, 39.17], [-2.03, 1.9, 39.17], [-9.7, 4.61, 39.17], [-7.14, 1.9, 39.17], [-8.41, 0.54, 37.82], [-5.86, 3.23, 37.79], [-0.75, 3.28, 37.78], [-3.31, 0.54, 37.75], [-9.69, 1.9, 36.4], [-7.14, 4.61, 36.4], [-4.59, 1.9, 36.4], [-2.03, 4.61, 36.4], [-3.31, 3.25, 35.04], [-0.75, 0.52, 35.01], [-5.86, 0.56, 35.01], [-8.41, 3.25, 34.97], [-4.58, 4.61, 33.62], [-2.03, 1.9, 33.62], [-9.7, 4.61, 33.62], [-7.14, 1.9, 33.62], [-8.41, 0.54, 32.26], [-5.86, 3.23, 32.23], [-0.75, 3.28, 32.23], [-3.31, 0.54, 32.2], [-9.7, 1.88, 30.82], [-7.13, 4.62, 30.86], [-4.58, 1.91, 30.8], [-2.05, 4.6, 30.85], [-3.29, 3.28, 29.44], [-0.8, 0.5, 29.47], [-5.89, 0.57, 29.47], [-8.36, 3.22, 29.49], [-4.65, 4.66, 28.03], [-2.07, 1.83, 28.0], [-9.67, 4.56, 28.18], [-7.12, 1.92, 28.01], [-8.68, 0.67, 26.79], [-5.59, 3.03, 26.66], [-0.51, 3.12, 26.67], [-3.57, 0.78, 26.49], [-7.17, 4.54, 26.1], [-2.1, 4.6, 26.03]], "relaxed_positions_A": [[-4.91, 2.72, 6.99], [-1.8, 0.32, 7.16], [-3.28, 4.14, 8.08], [-0.7, 1.51, 8.04], [-4.49, 0.37, 8.79], [-2.02, 2.47, 9.13], [-4.66, 2.99, 9.6], [-2.07, 5.03, 9.86], [-3.46, 1.29, 10.68], [-0.89, 3.82, 10.69], [-4.86, 5.04, 11.5], [-2.24, 3.03, 11.91], [-4.97, 2.42, 12.12], [-2.38, 0.44, 12.54], [-3.75, 4.16, 13.33], [-1.2, 1.66, 13.33], [-0.02, 0.44, 14.12], [-2.53, 2.38, 14.6], [-0.17, 3.05, 14.68], [-2.68, 4.99, 15.17], [-4.06, 1.27, 15.96], [-1.5, 3.77, 15.96], [-0.32, 4.99, 16.75], [-2.83, 3.05, 17.23], [-0.47, 2.38, 17.31], [-2.98, 0.44, 17.79], [-4.36, 4.16, 18.59], [-1.8, 1.66, 18.59], [-0.62, 0.44, 19.38], [-3.14, 2.41, 19.82], [-0.77, 3.01, 20.01], [-3.26, 5.02, 20.45], [-4.66, 1.31, 21.22], [-2.12, 3.78, 21.24], [-0.9, 4.96, 22.01], [-3.47, 2.99, 22.4], [-1.03, 2.39, 22.84], [-3.65, 0.55, 23.16], [-4.9, 4.27, 23.88], [-2.44, 1.69, 24.01], [-1.23, 0.28, 24.61], [-2.91, 3.42, 24.79], [-10.01, 2.72, 6.99], [-6.91, 0.32, 7.16], [-8.39, 4.14, 8.08], [-5.81, 1.51, 8.04], [-9.6, 0.37, 8.79], [-7.12, 2.47, 9.13], [-9.77, 2.99, 9.6], [-7.18, 5.03, 9.86], [-8.57, 1.29, 10.68], [-6.0, 3.82, 10.69], [-9.97, 5.04, 11.5], [-7.35, 3.03, 11.91], [-10.08, 2.42, 12.12], [-7.49, 0.44, 12.54], [-8.86, 4.16, 13.33], [-6.31, 1.66, 13.33], [-5.13, 0.44, 14.12], [-7.64, 2.38, 14.6], [-5.28, 3.05, 14.68], [-7.79, 4.99, 15.17], [-9.16, 1.27, 15.96], [-6.61, 3.77, 15.96], [-5.43, 4.99, 16.75], [-7.94, 3.05, 17.23], [-5.58, 2.38, 17.31], [-8.09, 0.44, 17.79], [-9.46, 4.16, 18.59], [-6.91, 1.66, 18.59], [-5.73, 0.44, 19.38], [-8.25, 2.42, 19.8], [-5.87, 3.04, 19.97], [-8.37, 5.05, 20.42], [-9.79, 1.29, 21.24], [-7.21, 3.81, 21.19], [-6.04, 5.03, 22.02], [-8.58, 2.99, 22.3], [-6.13, 2.47, 22.69], [-8.76, 0.5, 23.14], [-9.92, 4.15, 23.83], [-7.47, 1.67, 23.84], [-6.34, 0.4, 24.62], [-8.14, 3.12, 24.81], [-4.57, 4.64, 49.27], [-0.22, 5.17, 50.58], [-9.02, 5.43, 48.8], [-6.03, 3.01, 49.07], [-0.32, 3.78, 48.69], [-3.03, 0.79, 48.89], [-9.68, 1.86, 47.48], [-7.08, 4.5, 47.57], [-4.59, 2.01, 47.56], [-2.01, 4.75, 47.37], [-3.32, 3.32, 46.12], [-0.77, 0.63, 45.97], [-5.88, 0.6, 46.18], [-8.39, 3.26, 46.05], [-4.61, 4.69, 44.73], [-2.08, 2.0, 44.66], [-9.68, 4.65, 44.7], [-7.11, 1.91, 44.72], [-8.41, 0.59, 43.35], [-5.86, 3.28, 43.31], [-0.75, 3.32, 43.31], [-3.3, 0.59, 43.28], [-9.68, 1.94, 41.93], [-7.14, 4.66, 41.93], [-4.58, 1.94, 41.93], [-2.02, 4.66, 41.92], [-3.3, 3.3, 40.57], [-0.75, 0.56, 40.54], [-5.86, 0.61, 40.54], [-8.41, 3.3, 40.5], [-4.58, 4.66, 39.15], [-2.03, 1.94, 39.15], [-9.69, 4.66, 39.15], [-7.13, 1.94, 39.15], [-8.41, 0.59, 37.79], [-5.86, 3.28, 37.76], [-0.75, 3.32, 37.76], [-3.3, 0.59, 37.73], [-9.68, 1.94, 36.37], [-7.14, 4.66, 36.37], [-4.58, 1.94, 36.37], [-2.02, 4.66, 36.37], [-3.3, 3.3, 35.02], [-0.75, 0.56, 34.99], [-5.86, 0.61, 34.98], [-8.41, 3.3, 34.95], [-4.58, 4.66, 33.6], [-2.03, 1.94, 33.6], [-9.69, 4.66, 33.6], [-7.13, 1.94, 33.6], [-8.41, 0.59, 32.24], [-5.86, 3.28, 32.21], [-0.75, 3.32, 32.21], [-3.3, 0.59, 32.18], [-9.7, 1.93, 30.81], [-7.12, 4.67, 30.85], [-4.58, 1.95, 30.8], [-2.04, 4.65, 30.84], [-3.29, 3.32, 29.43], [-0.8, 0.54, 29.44], [-5.89, 0.62, 29.44], [-8.36, 3.28, 29.46], [-4.65, 4.69, 28.03], [-2.07, 1.88, 27.99], [-9.67, 4.62, 28.15], [-7.11, 1.98, 28.0], [-8.68, 0.73, 26.76], [-5.59, 3.07, 26.62], [-0.53, 3.19, 26.64], [-3.58, 0.83, 26.44], [-7.18, 4.59, 26.09], [-2.09, 4.66, 25.99]], "largest_force_eV_per_A": 0.065}, "notes_on_the_results": {"known_limit": "Our DFT code often warns that a k-mesh, which is shifted off Γ, lacks the crystal's symmetry. For 107 bulk crystals with that warning, the HSE06 gaps were within 0.1 eV of VASP's. Its effect on the slabs is untested. ", "warnings": ["YTaO₄'s bare levels, and so the dipole, are those of its partly filled plane, and may be far from a real surface's. So may the line-up, where the crystals hardly bond.", "ZnGeP₂'s bare levels, and so the dipole, are those of its partly filled plane, and may be far from a real surface's. So may the line-up, where the crystals hardly bond.", "The joined cell has rearranged, moving an atom of O in YTaO₄ by 1.4 Å, and another search could end elsewhere."]}, "run_times": ["structure search with the learned potential PET-MAD and D3 (156 atoms): 695 s on 16 vCPUs (AMD EPYC).", "r²SCAN+rVV10 potentials and edges of a bulk crystal in our DFT code, 2 runs (8 to 12 atoms): 4 to 5 s each on 16 vCPUs (AMD EPYC).", "HSE06 band edges of a bulk crystal in our DFT code, 2 runs (8 to 12 atoms): 12 to 21 s each on 16 vCPUs (AMD EPYC).", "r²SCAN+rVV10 relaxation of a slab in our DFT code, 5 runs (72 to 156 atoms): 56 to 624 s each on 16 vCPUs (AMD EPYC).", "r²SCAN+rVV10 single point of a slab in our DFT code, 5 runs (72 to 156 atoms): 26 to 113 s each on 16 vCPUs (AMD EPYC, Intel Xeon)."]}